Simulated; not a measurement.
{"formula": "Ba2AuSi2", "space_group": "C2/m", "property": "orbital make-up of the electronic states", "method": {"name": "r²SCAN, with Löwdin's projections of the states", "program": "our DFT code", "known_error": "In our tests on 61 crystals, our DFT code and VASP agreed within 0.05 eV on a centre and 1 point on a share nine times in ten, but another choice of orbitals often changes a share by 10 to 60% of itself, and typically moves a centre by 0.1 eV, or by 0.3 for an early metal's d and 0.7 for a metal's p."}, "notes": ["Our DFT code projects the states on free atoms' orbitals, made orthogonal by Löwdin's method, and our own script averages over energy, so counts and shares are approximate.", "A shell's centre is the mean energy of the middle 80% of its filled states, over all its element's atoms, and its marks are the means around their 10% and 90% points. Its count includes its share of the bonds, so a formally empty shell has one too.", "Energies are from the Fermi level, and states are counted down to −12 eV, or −17 for Ba 5p and Si 3p. A shell may have gaps between its marks, so its centre is a mean and needn't be a level. Weight in a distant band can pull a mark far out, and the centre too.", "Densities of states are of both spins, and are converged to about 5%, except beside narrow peaks and in dips. Those at the Fermi level are averaged over about 0.1 eV, so beside a steep edge they take in its tail.", "The rest of the states lies in shells that aren't named, such as most elements' outer s, or in no orbital, as between the atoms. Most metals' empty p shells aren't projected on, so their neighbours' counts and shares take in part of that weight.", "The empty d shell of Ba is projected on for the shares, and not for the counts.", "The d shell of Ba is wide enough to take in part of the neighbours' states, so its weight at the Fermi level can be too high.", "These states are calculated without spin–orbit coupling, which would split Au 5d and Ba 5p."], "caution": "The crystal's structure or ground state is in some doubt; see the notes after the results.", "values": {"filled_shells": {"Ba 5p": {"electrons_per_atom": 6.0, "centre_eV": -13.79, "lower_mark_eV": -14.1, "upper_mark_eV": -13.2}, "Au 5d": {"electrons_per_atom": 9.7, "centre_eV": -4.84, "lower_mark_eV": -5.7, "upper_mark_eV": -3.9}, "Si 3p": {"electrons_per_atom": 3.6, "centre_eV": -2.17, "lower_mark_eV": -6.4, "upper_mark_eV": -0.4}}, "states_at_the_fermi_level_per_eV_per_atom": 0.47, "mean_states_per_eV_per_atom_in_ranges_from_the_fermi_level": {"−1.5 to 0 eV": 0.58, "−0.3 to 0 eV": 0.42, "0 to 0.3 eV": 0.45, "0 to 1.5 eV": 0.57}, "shares_at_the_fermi_level_percent": {"Si 3p": 48, "Ba 5d": 37, "Au 5d": 4, "the rest": 11}, "states_at_the_fermi_level_per_eV_per_atom_of_its_element": {"Ba 5d": 0.43, "Au 5d": 0.097, "Si 3p": 0.56}}, "structure": {"cell": {"a": 12.239, "b": 4.572, "c": 12.615, "beta": 125.07}, "sites": [["Ba", "4i", 0.0714, 0, 0.3469], ["Ba", "4i", 0.2087, 0, 0.0952], ["Au", "4i", 0.2287, 0, 0.6807], ["Si", "4i", 0.3864, 0, 0.4144], ["Si", "4i", 0.5158, 0, 0.1034]], "relaxed_in": "r²SCAN", "starting_structure": "a guess, made by putting other elements into a known structure and scaling its cell"}, "ground_state": {"method": "r²SCAN", "program": "our DFT code", "energy_above_hull_meV_per_atom": 68, "magnetic_order": "none"}, "notes_on_the_results": {"notes": ["Within 1.5 eV of the Fermi level the density of states, per eV and atom and averaged over about 0.1 eV, is highest (0.99) at −1.40 eV. It stays above half of that from −2.03 to −1.12 eV, which reaches beyond those 1.5 eV. Within 1.5 eV of the Fermi level it is lowest (0.33) at +0.30 eV.", "The remaining notes are on the crystal's structure and ground state.", "The crystal's relaxation moved far from the starting structure."]}, "run_times": {"this_property": ["Our DFT code, r²SCAN single point with density of states, 2 runs (10 atoms, 9×9×9 k-mesh, 16×16×16 k-mesh for the density of states): 1.8 to 2.1 min each on 16 vCPUs (AMD EPYC).", "Of these, the runs added for the analysis of the shells (methods run: r²SCAN) used 29 vCPU-minutes.", "Of these, the runs added for the analysis of the Fermi level (methods run: r²SCAN) used 34 vCPU-minutes.", "A calculation may also rest on runs that weren't added for it."]}}